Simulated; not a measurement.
{"formula": "ScMn6In6", "space_group": "Immm", "property": "Bader charges", "method": {"name": "r²SCAN, with Bader's analysis of the density", "program": "our DFT code", "known_error": "In our tests on over 100 crystals, our DFT code's and VASP's mean charges of an element differed by 0.01 e in the median, and by about 0.3 e at most, in perchlorates, where our DFT code's match a calculation with all the electrons."}, "notes": ["Sites are numbered by element in the order of the structure's list, and are given only where an element's atoms differ by 0.05 e or more.", "A Bader charge is not an oxidation state: in a salt it's usually smaller, and in an alloy it also counts how the atoms share the space.", "Our own script averages the atoms' charges, and gives any maximum of the density on a bond between two like atoms of a non-metal or metalloid to those atoms.", "Electrons between the atoms, as in an electride, count as an atom's unless the density has a maximum there.", "The remaining notes are on the crystal's structure and ground state.", "A non-collinear magnetic order, of which none was calculated, may be lower.", "r²SCAN can give a metal moments that are too large, or that the real one lacks, and can choose the wrong order.", "r²SCAN's large moments on Mn made several metals' volumes over 5% too large in our tests."], "values": {"mean_charges_e": {"Sc": 1.46, "Mn": 0.2, "In": -0.44}, "charges_of_unlike_sites_e": {"In1": -0.49, "In2": -0.29, "In3": -0.55}, "mean_basin_volumes_Å3": {"Sc": 13.7, "Mn": 15.3, "In": 24.6}}, "structure": {"cell": {"a": 5.586, "b": 9.444, "c": 9.582}, "sites": [["Sc", "2a", 0, 0, 0], ["Mn", "4h", 0, 0.2575, 0.5], ["Mn", "8k", 0.25, 0.25, 0.25], ["In", "4g", 0, 0.3234, 0], ["In", "4i", 0, 0, 0.336], ["In", "4j", 0.5, 0, 0.1678]], "relaxed_in": "r²SCAN", "starting_structure": "a guess, made by putting other elements into a known structure and scaling its cell"}, "ground_state": {"method": "r²SCAN", "program": "our DFT code", "energy_above_hull_meV_per_atom": 21, "magnetic_order": "antiferromagnetic"}, "run_times": {"this_property": ["Our DFT code, r²SCAN single point with Bader charges (26 atoms, 180 k-points, spin-polarised): 2.2 min on 16 vCPUs (AMD EPYC)."]}}